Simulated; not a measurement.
{"formula": "AuIn5Te8", "space_group": "C2", "property": "infrared spectrum", "method": {"name": "r²SCAN+rVV10, from the harmonic vibrations at Γ and the Born charges, with the response to a field in r²SCAN", "program": "dft", "known_error": "In our tests of r²SCAN on 200 measured infrared and Raman lines of 41 crystals, half of the frequencies were within 1.6% and nine in ten within 7%, soft ones worst, but no intensity was compared with a measurement."}, "notes": ["By symmetry, the optical modes are 18A + 21B, seen in both Raman and infrared spectra.", "Only a few kinds of bond are examined in naming a mode's motion, so it may also stretch others.", "The lines are at their harmonic, transverse frequencies. Stability away from Γ wasn't calculated. Intensities are areas, averaged over directions and for a mole of the formula as it's written. A relative one has the largest as 100. Brackets give the direction of the field that is absorbed. Only the main shares of the kinetic energy are given.", "The remaining notes are on the crystal's structure and ground state.", "The ground state's two gaps alone don't show whether spin–orbit coupling has inverted the bands.", "Without spin–orbit coupling, a narrow gap in r²SCAN+rVV10 of a compound of Sb, Te, Hg or Tl can be too wide as well as too narrow.", "With spin–orbit coupling a gap in r²SCAN+rVV10 is usually too narrow, unless the bands are inverted, so it needn't be nearer the real one than the gap without."], "caution": "Some of these results are doubtful; see the notes after them.", "values": {"infrared_active_lines": 39, "strongest_line_cm-1": 139, "its_intensity_km_per_mol": 245, "total_intensity_km_per_mol": 1810, "highest_polar_longitudinal_frequency_cm-1": 188, "lines": [{"frequency_cm-1": 22, "symmetry": "A (∥ b)", "relative_intensity": 0, "raman_active": true, "kinetic_energy": "Te 50%, In 33%, Au 17%"}, {"frequency_cm-1": 25, "symmetry": "B (⊥ b)", "relative_intensity": 0, "raman_active": true, "kinetic_energy": "Au 47%, Te 36%, In 17%"}, {"frequency_cm-1": 27, "symmetry": "B (⊥ b)", "relative_intensity": 0, "raman_active": true, "kinetic_energy": "Au 58%, Te 30%"}, {"frequency_cm-1": 34, "symmetry": "A (∥ b)", "relative_intensity": 0, "raman_active": true, "kinetic_energy": "Te 65%, In 34%"}, {"frequency_cm-1": 37, "symmetry": "B (⊥ b)", "relative_intensity": 0, "raman_active": true, "kinetic_energy": "Te 54%, In 46%"}, {"frequency_cm-1": 39, "symmetry": "A (∥ b)", "relative_intensity": 0, "raman_active": true, "kinetic_energy": "Te 49%, Au 29%, In 22%"}, {"frequency_cm-1": 43, "symmetry": "B (⊥ b)", "relative_intensity": 2, "raman_active": true, "kinetic_energy": "Te 50%, In 39%"}, {"frequency_cm-1": 46, "symmetry": "B (⊥ b)", "relative_intensity": 2, "raman_active": true, "kinetic_energy": "Te 52%, In 46%"}, {"frequency_cm-1": 50, "symmetry": "A (∥ b)", "relative_intensity": 0, "raman_active": true, "kinetic_energy": "Te 57%, In 33%"}, {"frequency_cm-1": 52, "symmetry": "B (⊥ b)", "relative_intensity": 0, "raman_active": true, "kinetic_energy": "Te 53%, In 42%"}, {"frequency_cm-1": 56, "symmetry": "B (⊥ b)", "relative_intensity": 0, "raman_active": true, "kinetic_energy": "Te 54%, In 43%"}, {"frequency_cm-1": 57, "symmetry": "A (∥ b)", "relative_intensity": 0, "raman_active": true, "kinetic_energy": "In 52%, Te 48%"}, {"frequency_cm-1": 66, "symmetry": "B (⊥ b)", "relative_intensity": 0, "raman_active": true, "kinetic_energy": "Te 56%, In 44%"}, {"frequency_cm-1": 75, "symmetry": "A (∥ b)", "relative_intensity": 13, "raman_active": true, "kinetic_energy": "Te 58%, In 42%"}, {"frequency_cm-1": 80, "symmetry": "B (⊥ b)", "relative_intensity": 4, "raman_active": true, "kinetic_energy": "Te 62%, In 36%"}, {"frequency_cm-1": 100, "symmetry": "A (∥ b)", "relative_intensity": 0, "raman_active": true, "kinetic_energy": "Te 100%"}, {"frequency_cm-1": 105, "symmetry": "B (⊥ b)", "relative_intensity": 11, "raman_active": true, "kinetic_energy": "Te 74%, Au 21%", "motion": "stretches Au–Te"}, {"frequency_cm-1": 109, "symmetry": "A (∥ b)", "relative_intensity": 12, "raman_active": true, "kinetic_energy": "Te 72%, Au 22%", "motion": "stretches Au–Te"}, {"frequency_cm-1": 111, "symmetry": "B (⊥ b)", "relative_intensity": 13, "raman_active": true, "kinetic_energy": "Te 71%, Au 26%", "motion": "stretches Au–Te"}, {"frequency_cm-1": 120, "symmetry": "A (∥ b)", "relative_intensity": 14, "raman_active": true, "kinetic_energy": "Te 82%"}, {"frequency_cm-1": 123, "symmetry": "B (⊥ b)", "relative_intensity": 9, "raman_active": true, "kinetic_energy": "Te 89%"}, {"frequency_cm-1": 127, "symmetry": "A (∥ b)", "relative_intensity": 0, "raman_active": true, "kinetic_energy": "Te 99%"}, {"frequency_cm-1": 131, "symmetry": "A (∥ b)", "relative_intensity": 0, "raman_active": true, "kinetic_energy": "Te 95%"}, {"frequency_cm-1": 131, "symmetry": "A (∥ b)", "relative_intensity": 4, "raman_active": true, "kinetic_energy": "Te 86%"}, {"frequency_cm-1": 139, "symmetry": "A (∥ b)", "relative_intensity": 100, "raman_active": true, "kinetic_energy": "Te 61%, In 39%", "motion": "stretches In–Te"}, {"frequency_cm-1": 140, "symmetry": "B (⊥ b)", "relative_intensity": 17, "raman_active": true, "kinetic_energy": "In 57%, Te 43%", "motion": "stretches In–Te"}, {"frequency_cm-1": 140, "symmetry": "B (⊥ b)", "relative_intensity": 74, "raman_active": true, "kinetic_energy": "Te 56%, In 44%", "motion": "stretches In–Te"}, {"frequency_cm-1": 145, "symmetry": "B (⊥ b)", "relative_intensity": 53, "raman_active": true, "kinetic_energy": "Te 52%, In 48%", "motion": "stretches In–Te"}, {"frequency_cm-1": 157, "symmetry": "B (⊥ b)", "relative_intensity": 59, "raman_active": true, "kinetic_energy": "In 56%, Te 44%", "motion": "stretches In–Te"}, {"frequency_cm-1": 159, "symmetry": "B (⊥ b)", "relative_intensity": 12, "raman_active": true, "kinetic_energy": "In 57%, Te 43%", "motion": "stretches In–Te"}, {"frequency_cm-1": 164, "symmetry": "A (∥ b)", "relative_intensity": 6, "raman_active": true, "kinetic_energy": "In 52%, Te 48%", "motion": "stretches In–Te"}, {"frequency_cm-1": 166, "symmetry": "B (⊥ b)", "relative_intensity": 82, "raman_active": true, "kinetic_energy": "In 57%, Te 43%", "motion": "stretches In–Te"}, {"frequency_cm-1": 170, "symmetry": "A (∥ b)", "relative_intensity": 0, "raman_active": true, "kinetic_energy": "In 52%, Te 48%", "motion": "stretches In–Te"}, {"frequency_cm-1": 174, "symmetry": "B (⊥ b)", "relative_intensity": 25, "raman_active": true, "kinetic_energy": "In 53%, Te 47%", "motion": "stretches In–Te"}, {"frequency_cm-1": 174, "symmetry": "A (∥ b)", "relative_intensity": 36, "raman_active": true, "kinetic_energy": "In 56%, Te 44%", "motion": "stretches In–Te"}, {"frequency_cm-1": 178, "symmetry": "A (∥ b)", "relative_intensity": 65, "raman_active": true, "kinetic_energy": "In 58%, Te 42%", "motion": "stretches In–Te"}, {"frequency_cm-1": 179, "symmetry": "B (⊥ b)", "relative_intensity": 32, "raman_active": true, "kinetic_energy": "In 62%, Te 38%", "motion": "stretches In–Te"}, {"frequency_cm-1": 179, "symmetry": "B (⊥ b)", "relative_intensity": 88, "raman_active": true, "kinetic_energy": "In 60%, Te 40%", "motion": "stretches In–Te"}, {"frequency_cm-1": 179, "symmetry": "A (∥ b)", "relative_intensity": 2, "raman_active": true, "kinetic_energy": "In 61%, Te 39%", "motion": "stretches In–Te"}]}, "structure": {"cell": {"a": 8.832, "b": 12.441, "c": 8.834, "beta": 90.15}, "sites": [["Au", "2a", 0, 0, 0], ["In", "2a", 0, 0.485, 0], ["In", "2b", 0, 0.0086, 0.5], ["In", "2b", 0, 0.4952, 0.5], ["In", "4c", 0.2367, 0.2466, 0.2431], ["Te", "4c", 0.0194, 0.6331, 0.2474], ["Te", "4c", 0.034, 0.1334, 0.7575], ["Te", "4c", 0.2396, 0.8619, 0.0261], ["Te", "4c", 0.2453, 0.8603, 0.4751]], "relaxed_in": "r²SCAN+rVV10", "starting_structure": "a guess, made by putting other elements into another crystal's structure, and relaxing or resizing it with learned potentials"}, "ground_state": {"method": "r²SCAN+rVV10", "program": "dft", "energy_above_hull_meV_per_atom": 0, "magnetic_order": "none"}, "notes_on_the_results": {"notes": ["The second strongest line, at 179 cm⁻¹, is 88% as strong as the strongest, so a small error could make them change places.", "The Born charges, as means over directions and each element's atoms, are 1.37 for Au, 2.78 for In and −1.91 for Te. A line's dipole needn't follow from the mean Born charges, since their principal values run from −2.78 to −0.84 for Te.", "Spin–orbit coupling may invert the bands, and these values, which leave it out, could then be far off."]}, "run_times": {"this_property": ["r²SCAN+rVV10 finite-difference Γ-point phonons with their ground state (14 atoms, 72 k-points): 21 min on 16 vCPUs (Intel Xeon).", "r²SCAN DFPT permittivity and Born charges with their ground state (14 atoms, 72 k-points, further k-points of its own for the field's response): 7.0 min on 16 vCPUs (Intel Xeon).", "Together these used 7.4 vCPU-hours."]}}